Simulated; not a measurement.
{"material": "F-43m TiPtSn(100) on I-42d AgAlSe₂(101)", "family": "junctions of semiconductors and insulators", "design": {"substrate": "AgAlSe2", "film": "TiPtSn", "fit": 1}, "method": "One abrupt interface between two stoichiometric slabs in vacuum, at 0 K, with the film strained to the substrate. Indices are on the axes of each space group's standard setting. Each crystal was relaxed beforehand in r²SCAN+rVV10 in VASP. The learned potential PET-MAD ranked its faces and endings, and with D3 chose the arrangement, and but for magnetic metals and some other magnets set the film's thinning and inner displacements and each slab's far face, which DFT holds as they are. r²SCAN+rVV10 in our DFT code (PAW, 480 eV, dipole correction) relaxed up to 6 Å on each side of the interface, and the same atoms of each slab alone, for up to three pairs of endings. The values are those of the pair with the highest work of separation less the cost of its two cuts, which is the potential's less what the bare slabs gain in DFT. Band edges are those of the unstrained bulk crystals in HSE06, plus any spin–orbit shift from r²SCAN in VASP, lined up by the atoms' potentials in each slab's middle, and followed to the interface along any field there.", "check_against_measurements": {"summary": "The valence offsets were compared with published measurements on 103 pairs, whatever face was measured, and the conduction offsets on 40, many of them derived from measured gaps. They were 0.91 and 0.93 eV off (root mean square). Half of the valence offsets were within 0.38 eV, but 19 missed by over 1 eV, and the worst by 3.9 eV. Sorted afterwards, those with a face that is said to be made neutral by a partly filled plane, or with a warning of a field, did no better than predicting no change, and those with a gap of over 6 eV were about 1.2 eV off. The work and the dipole are unchecked. About a fifth of the library was added after this comparison: most of its magnets, ordered alloys and semimetals, every crystal of over 24 atoms, and those with Pr, Nd or a noble gas.", "properties": {"valence offset": {"bar": "missed, with a mean error in a change of 0.92 eV, against a bar of 0.35 and 1.76 for predicting no change", "least_change_taken_as_resolved": "0.95 eV"}, "conduction offset": {"bar": "missed, with a mean error in a change of 0.70 eV, against a bar of 0.35 and 1.42 for predicting no change", "least_change_taken_as_resolved": "0.95 eV"}}}, "known_limit": "Our DFT code often warns that a k-mesh, which is shifted off Γ, lacks the crystal's symmetry. For 107 bulk crystals with that warning, the HSE06 gaps were within 0.1 eV of VASP's. Its effect on the slabs is untested.", "warnings": ["Nothing tests how far the two crystals would react in time, or whether this interface could be grown. Other faces, endings or oxygen contents can give very different values."], "caution": "Some of these results are doubtful; see the notes after them.", "substrate": {"formula": "AgAlSe2", "space_group": "I-42d", "lattice_lengths_A": [5.976, 5.976, 10.875], "face": "(101)", "cells_in_the_ending": 1, "outer_planes_before_relaxing": "Ag, Se at 0.7 Å, Ag at 1.3 Å, Se at 2.2 Å", "on_the_relaxed_bare_face": "each element's outermost atom lies at a depth of 0.0 Å for Se, 0.6 Å for Ag and 2.1 Å for Al", "hse06_gap_eV": 2.31, "r2scan_rvv10_gap_without_spin_orbit_coupling_eV": 1.78, "spin_orbit_coupling_included": true, "bare_ionisation_energy_eV": 6.16, "bare_electron_affinity_eV": 3.85}, "film": {"formula": "TiPtSn", "space_group": "F-43m", "lattice_lengths_A": [6.178, 6.178, 6.178], "face": "(100)", "cells_in_the_ending": 2, "outer_planes_before_relaxing": "Pt, Ti₂Sn₂ at 1.5 Å", "on_the_relaxed_bare_face": "each element's outermost atom lies at a depth of 0.0 Å for Pt, 1.1 Å for Sn and 1.4 Å for Ti", "note": "The lattice lengths are the unstrained crystal's, and the bare levels the strained film's.", "hse06_gap_eV": 1.21, "r2scan_rvv10_gap_without_spin_orbit_coupling_eV": 0.99, "spin_orbit_coupling_included": true, "bare_ionisation_energy_eV": 4.8, "bare_electron_affinity_eV": 3.6}, "fit": "4 cells of TiPtSn(100) on 2 of AgAlSe₂(101), with [010] along [010], in 74.2 Å² and 160 atoms; the film is strained by +0.4% and −3.3% in the plane and +1.6% along its normal", "values": {"valence_offset_eV": 0.64, "conduction_offset_eV": -0.47, "work_of_separation_J_per_m2": 1.33, "shortest_distance_across_A": 2.42, "interface_dipole_eV": -0.72, "alignment": "straddling (type I), with the lower conduction edge in TiPtSn and the higher valence edge in TiPtSn"}, "standard_errors": {}, "definitions": {"valence_offset_eV": "The film's valence edge less the substrate's.", "conduction_offset_eV": "The film's conduction edge less the substrate's.", "work_of_separation_J_per_m2": "The energy to part the interface into two relaxed slabs, with the film still strained.", "shortest_distance_across_A": "The shortest distance between an atom of the substrate and one of the film.", "interface_dipole_eV": "How far joining raises the film's levels against the substrate's, from where a common vacuum level puts them."}, "search": ["the learned potential PET-MAD, with D3's dispersion, relaxed 32 placings of 2 pairs of endings, and has a work of separation of 1.40 J/m² for this one", "AgAlSe₂ ends, before relaxing and in one cell of its face, in Ag, Se at 0.7 Å, Ag at 1.3 Å, Se at 2.2 Å", "TiPtSn(100) is made neutral by a partly filled outer plane, and ends, before relaxing and in 2 cells of its face, in Pt, Ti₂Sn₂ at 1.5 Å"], "other_endings": ["in the same DFT with AgAlSe₂ ending in Se, Al at 0.5 Å, Se at 1.1 Å, Al at 1.8 Å, which ranks 0.15 J/m² behind: valence offset +0.96 eV, conduction offset −0.15 eV, dipole −0.63 eV and work of separation 1.18 J/m², with a bare ionisation energy of 6.39 eV for AgAlSe₂ and Pt–Se nearest across (its joined cell's furthest atom, of Al, moved 1.09 Å; less sure, for next to no gap in the joined cell and states deep in a bare slab's gap)"], "bonding": "shortest distance across 2.42 Å (Pt–Se, the film's atom first); contacts within 1.17 times their covalent radii and 0.7 Å of both atoms' shortest: Pt–Se 2.7 per nm² at 2.42–2.64 Å, Ti–Se 1.3 per nm² at 2.69 Å, Pt–Ag 4.0 per nm² at 2.73–2.80 Å, Sn–Ag 6.7 per nm² at 2.76–3.29 Å, Ti–Ag 6.7 per nm² at 2.85–3.42 Å", "structure": {"cell_A": [[5.976, 0.0, 0.0], [0.0, 12.409, 0.0], [0.0, 0.0, 60.48]], "symbols": "Se Al Se Al Se Ag Se Ag Se Al Se Al Se Ag Se Ag Se Al Se Al Se Ag Se Ag Se Al Se Al Se Ag Se Ag Se Al Se Al Se Ag Se Ag Se Al Se Al Se Ag Se Ag Se Al Se Al Se Ag Se Ag Se Al Se Al Se Ag Se Ag Pt Ti Sn Ti Sn Pt Pt Ti Sn Ti Sn Pt Pt Ti Sn Ti Sn Pt Pt Ti Sn Ti Sn Pt Pt Ti Sn Ti Sn Pt Pt Ti Sn Ti Sn Pt Pt Ti Sn Ti Sn Pt Pt Ti Sn Ti Sn Pt Pt Ti Sn Ti Sn Pt Pt Ti Sn Ti Sn Pt Pt Ti Sn Ti Sn Pt Pt Ti Sn Ti Sn Pt Pt Ti Sn Ti Sn Pt Pt Ti Sn Ti Sn Pt Pt Ti Sn Ti Sn Pt Pt Ti Sn Ti Sn Pt", "substrate_atoms": 64, "positions_from_the_learned_potential_A": [[1.58, 0.53, 7.65], [2.62, 2.25, 8.76], [1.66, 4.37, 8.48], [3.02, 6.14, 9.31], [4.63, 1.89, 9.9], [0.17, 3.98, 10.61], [4.26, 5.69, 11.33], [3.0, 1.4, 11.92], [1.49, 3.41, 12.82], [2.99, 5.21, 13.29], [4.7, 0.92, 13.94], [0.0, 2.83, 14.6], [4.48, 4.64, 15.06], [2.99, 0.45, 15.91], [1.28, 2.36, 16.56], [2.99, 4.27, 17.21], [4.48, 0.08, 18.06], [0.0, 1.89, 18.52], [4.7, 3.8, 19.18], [0.0, 5.71, 19.83], [1.49, 1.31, 20.3], [2.99, 3.33, 21.14], [1.28, 5.24, 21.8], [0.03, 0.9, 22.47], [4.54, 2.98, 23.15], [0.04, 4.77, 23.78], [1.74, 0.38, 24.41], [3.0, 2.37, 24.9], [1.61, 4.2, 25.52], [0.63, 11.78, 26.55], [4.82, 1.85, 26.3], [5.45, 4.16, 27.34], [4.57, 6.73, 7.65], [5.6, 8.46, 8.76], [4.64, 10.57, 8.48], [0.03, 12.35, 9.31], [1.64, 8.09, 9.9], [3.16, 10.18, 10.61], [1.27, 11.9, 11.33], [0.01, 7.61, 11.92], [4.48, 9.61, 12.82], [0.0, 11.42, 13.29], [1.71, 7.12, 13.94], [2.99, 9.04, 14.6], [1.49, 10.84, 15.06], [0.0, 6.65, 15.91], [4.26, 8.56, 16.56], [5.98, 10.47, 17.21], [1.49, 6.29, 18.06], [2.99, 8.09, 18.52], [1.71, 10.0, 19.18], [2.99, 11.91, 19.83], [4.48, 7.52, 20.3], [0.0, 9.53, 21.14], [4.26, 11.44, 21.8], [3.01, 7.14, 22.48], [1.46, 9.13, 23.32], [3.03, 10.89, 23.77], [4.64, 6.6, 24.49], [5.94, 8.51, 25.11], [4.43, 10.31, 25.67], [3.3, 5.87, 26.81], [1.36, 7.91, 26.97], [2.66, 10.11, 27.76], [2.42, 3.77, 52.83], [1.0, 11.44, 51.46], [0.69, 2.0, 51.82], [3.82, 2.31, 51.46], [4.13, 11.75, 51.82], [5.4, 3.77, 50.05], [2.41, 0.66, 50.07], [3.91, 5.32, 48.52], [3.91, 2.21, 48.46], [0.92, 2.21, 48.52], [0.92, 11.53, 48.46], [2.41, 3.77, 46.93], [5.4, 0.66, 46.93], [0.92, 11.52, 45.36], [0.92, 2.22, 45.36], [3.91, 2.22, 45.36], [3.91, 11.52, 45.36], [5.4, 3.77, 43.79], [2.41, 0.66, 43.79], [3.91, 5.32, 42.22], [3.91, 2.22, 42.22], [0.92, 2.22, 42.22], [0.92, 11.52, 42.22], [2.41, 3.77, 40.65], [5.4, 0.66, 40.65], [0.92, 5.32, 39.08], [0.92, 2.22, 39.08], [3.91, 2.22, 39.08], [3.91, 11.52, 39.08], [5.4, 3.77, 37.52], [2.41, 0.66, 37.52], [3.91, 5.32, 35.95], [3.91, 2.22, 35.94], [0.92, 2.22, 35.95], [0.92, 11.52, 35.94], [2.41, 3.77, 34.38], [5.4, 0.66, 34.38], [0.9, 5.33, 32.8], [0.92, 2.21, 32.86], [3.9, 2.21, 32.84], [3.94, 11.49, 32.83], [5.37, 3.77, 31.31], [2.4, 0.64, 31.29], [3.96, 11.59, 29.81], [3.61, 2.46, 29.67], [0.78, 2.15, 29.87], [1.0, 11.5, 29.53], [5.25, 0.79, 28.43], [2.42, 9.98, 52.83], [1.0, 5.23, 51.46], [0.69, 8.2, 51.82], [3.82, 8.51, 51.46], [4.13, 5.55, 51.82], [5.4, 9.97, 50.05], [2.41, 6.87, 50.07], [3.91, 11.52, 48.52], [3.91, 8.42, 48.46], [0.92, 8.42, 48.52], [0.92, 5.32, 48.46], [2.41, 9.97, 46.93], [5.4, 6.87, 46.93], [0.92, 5.32, 45.36], [0.92, 8.42, 45.36], [3.91, 8.42, 45.36], [3.91, 5.32, 45.36], [5.4, 9.97, 43.79], [2.41, 6.87, 43.79], [3.91, 11.52, 42.22], [3.91, 8.42, 42.22], [0.92, 8.42, 42.22], [0.92, 5.32, 42.22], [2.41, 9.97, 40.65], [5.4, 6.87, 40.65], [0.92, 11.52, 39.08], [0.92, 8.42, 39.08], [3.91, 8.42, 39.08], [3.91, 5.32, 39.08], [5.4, 9.97, 37.52], [2.41, 6.87, 37.52], [3.91, 11.52, 35.95], [3.91, 8.42, 35.94], [0.92, 8.42, 35.95], [0.92, 5.32, 35.94], [2.41, 9.97, 34.38], [5.4, 6.87, 34.38], [0.94, 11.51, 32.81], [0.92, 8.42, 32.81], [3.91, 8.43, 32.78], [3.88, 5.35, 32.83], [5.47, 9.98, 31.21], [2.39, 6.9, 31.22], [3.94, 5.34, 29.74], [3.93, 8.48, 29.62], [0.97, 8.42, 29.62], [1.1, 5.09, 29.6], [5.43, 6.75, 28.36]], "relaxed_positions_A": [[1.58, 0.53, 7.65], [2.62, 2.25, 8.76], [1.66, 4.37, 8.48], [3.02, 6.14, 9.31], [4.63, 1.89, 9.9], [0.17, 3.98, 10.61], [4.26, 5.69, 11.33], [3.0, 1.4, 11.92], [1.49, 3.41, 12.82], [2.99, 5.21, 13.29], [4.7, 0.92, 13.94], [0.0, 2.83, 14.6], [4.48, 4.64, 15.06], [2.99, 0.45, 15.91], [1.28, 2.36, 16.56], [2.99, 4.27, 17.21], [4.48, 0.08, 18.06], [0.0, 1.89, 18.52], [4.7, 3.8, 19.18], [0.0, 5.71, 19.83], [1.49, 1.31, 20.3], [2.99, 3.33, 21.14], [1.28, 5.24, 21.8], [0.02, 0.93, 22.47], [4.52, 3.0, 23.17], [0.03, 4.78, 23.78], [1.73, 0.41, 24.42], [3.0, 2.4, 24.94], [1.57, 4.2, 25.56], [0.77, 11.75, 26.61], [4.89, 1.77, 26.23], [5.35, 4.1, 27.41], [4.57, 6.73, 7.65], [5.6, 8.46, 8.76], [4.64, 10.57, 8.48], [0.03, 12.35, 9.31], [1.64, 8.09, 9.9], [3.16, 10.18, 10.61], [1.27, 11.9, 11.33], [0.01, 7.61, 11.92], [4.48, 9.61, 12.82], [0.0, 11.42, 13.29], [1.71, 7.12, 13.94], [2.99, 9.04, 14.6], [1.49, 10.84, 15.06], [0.0, 6.65, 15.91], [4.26, 8.56, 16.56], [5.98, 10.47, 17.21], [1.49, 6.29, 18.06], [2.99, 8.09, 18.52], [1.71, 10.0, 19.18], [2.99, 11.91, 19.83], [4.48, 7.52, 20.3], [0.0, 9.53, 21.14], [4.26, 11.44, 21.8], [2.99, 7.15, 22.47], [1.45, 9.15, 23.33], [3.02, 10.92, 23.78], [4.62, 6.61, 24.48], [5.91, 8.52, 25.1], [4.44, 10.35, 25.68], [3.29, 5.87, 26.86], [1.31, 7.92, 26.98], [2.74, 10.05, 27.79], [2.44, 3.77, 52.86], [1.02, 11.43, 51.49], [0.72, 1.99, 51.85], [3.84, 2.31, 51.49], [4.15, 11.75, 51.85], [5.42, 3.76, 50.08], [2.44, 0.66, 50.1], [3.93, 5.31, 48.55], [3.93, 2.21, 48.49], [0.94, 2.21, 48.55], [0.95, 11.52, 48.49], [2.43, 3.76, 46.96], [5.42, 0.66, 46.96], [0.94, 11.52, 45.39], [0.94, 2.21, 45.39], [3.93, 2.21, 45.39], [3.93, 11.52, 45.39], [5.42, 3.76, 43.82], [2.43, 0.66, 43.82], [3.93, 5.31, 42.25], [3.93, 2.21, 42.25], [0.94, 2.21, 42.25], [0.94, 11.52, 42.25], [2.43, 3.76, 40.68], [5.42, 0.66, 40.68], [0.94, 5.31, 39.11], [0.94, 2.21, 39.11], [3.93, 2.21, 39.11], [3.93, 11.52, 39.11], [5.42, 3.76, 37.55], [2.43, 0.66, 37.55], [3.93, 5.31, 35.98], [3.93, 2.21, 35.97], [0.94, 2.21, 35.98], [0.94, 11.52, 35.97], [2.43, 3.76, 34.41], [5.42, 0.66, 34.41], [0.93, 5.32, 32.83], [0.95, 2.2, 32.88], [3.92, 2.2, 32.85], [3.95, 11.5, 32.85], [5.4, 3.74, 31.35], [2.42, 0.63, 31.3], [4.02, 11.61, 29.81], [3.65, 2.44, 29.68], [0.82, 2.18, 29.84], [1.04, 11.48, 29.54], [5.29, 0.79, 28.41], [2.44, 9.97, 52.86], [1.02, 5.23, 51.49], [0.72, 8.2, 51.85], [3.84, 8.51, 51.49], [4.15, 5.54, 51.85], [5.42, 9.97, 50.08], [2.44, 6.86, 50.1], [3.93, 11.52, 48.55], [3.93, 8.41, 48.49], [0.94, 8.41, 48.55], [0.95, 5.32, 48.49], [2.43, 9.97, 46.96], [5.42, 6.86, 46.96], [0.94, 5.31, 45.39], [0.94, 8.42, 45.39], [3.93, 8.42, 45.39], [3.93, 5.31, 45.39], [5.42, 9.97, 43.82], [2.43, 6.86, 43.82], [3.93, 11.52, 42.25], [3.93, 8.42, 42.25], [0.94, 8.42, 42.25], [0.94, 5.31, 42.25], [2.43, 9.97, 40.68], [5.42, 6.86, 40.68], [0.94, 11.52, 39.11], [0.94, 8.42, 39.11], [3.93, 8.42, 39.11], [3.93, 5.31, 39.11], [5.42, 9.97, 37.55], [2.43, 6.86, 37.55], [3.93, 11.52, 35.98], [3.93, 8.42, 35.97], [0.94, 8.42, 35.98], [0.94, 5.31, 35.97], [2.43, 9.97, 34.41], [5.42, 6.86, 34.41], [0.96, 11.51, 32.83], [0.94, 8.42, 32.83], [3.94, 8.42, 32.81], [3.9, 5.34, 32.85], [5.48, 10.01, 31.23], [2.41, 6.89, 31.27], [3.92, 5.29, 29.75], [3.95, 8.45, 29.69], [0.99, 8.39, 29.6], [1.08, 5.12, 29.66], [5.41, 6.72, 28.4]], "largest_force_eV_per_A": 0.061}, "notes_on_the_results": {"warnings": ["The slab of TiPtSn carries a field, by which its levels are put 0.14 eV higher at the interface than in its middle. The values are less sure for that.", "Alone, the slab of TiPtSn has states deep in its gap, as a face that isn't fully reconstructed does. Its bare levels, the dipole and the work may therefore be far from a real surface's, and so may the line-up where the crystals hardly bond.", "The joined cell has next to no gap in r²SCAN, so the offsets depend on how the states there are filled."]}, "run_times": ["structure search with the learned potential PET-MAD and D3 (160 atoms): 298 s on 16 vCPUs (AMD EPYC).", "r²SCAN+rVV10 potentials and edges of a bulk crystal in our DFT code, 2 runs (3 to 8 atoms): 5 to 6 s each on 16 vCPUs (AMD EPYC).", "HSE06 band edges of a bulk crystal in our DFT code, 2 runs (3 to 8 atoms): 8 to 9 s each on 16 vCPUs (AMD EPYC).", "r²SCAN+rVV10 relaxation of a slab in our DFT code, 5 runs (64 to 160 atoms): 96 to 1,732 s each on 16 vCPUs (Intel Xeon).", "r²SCAN+rVV10 single point of a slab in our DFT code, 5 runs (64 to 160 atoms): 35 to 368 s each on 16 vCPUs (AMD EPYC, Intel Xeon)."]}